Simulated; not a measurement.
{"material": "P6₃/mmc Tc(10-10) on P-3m1 Ag₂BaS₂(10-11)", "family": "metals on semiconductors and insulators", "design": {"substrate": "Ag2BaS2", "film": "Tc", "fit": 1}, "method": "One abrupt interface between two stoichiometric slabs in vacuum, at 0 K, with the film strained to the substrate. Indices are on the axes of each space group's standard setting. Each crystal was relaxed beforehand in r²SCAN+rVV10 in VASP. The learned potential PET-MAD ranked its faces and endings, and with D3 chose the arrangement, and but for magnetic metals and some other magnets set the film's thinning and inner displacements and each slab's far face, which DFT holds as they are. r²SCAN+rVV10 in our DFT code (PAW, 480 eV, dipole correction) relaxed up to 6 Å on each side of the interface, and the same atoms of each slab alone, for up to three pairs of endings. The values are those of the pair with the highest work of separation less the cost of its two cuts, which is the potential's less what the bare slabs gain in DFT. Band edges are those of the unstrained bulk crystals in HSE06, plus any spin–orbit shift from r²SCAN in VASP, lined up by the atoms' potentials in each slab's middle, and followed to the interface along any field there.", "check_against_measurements": {"summary": "The barriers were compared with published measurements on 249 pairs, whatever face was measured and with a pair's two barriers related by its measured gap, and were 0.45 eV off for electrons and 0.53 for holes (root mean square), with the largest misses on wide gaps. Their differences between two substrates under one metal beat predicting none, though for electrons only narrowly without the gaps of over 5 eV, but those between two metals on one substrate didn't: they were 0.44 eV off against 0.38, though 70% of those measured at 0.2 eV or more had the right sign. The works were compared with those of 62 pairs, mostly from liquid drops on ceramics or glass and then raised by 28% (the median by which the solid metals' calculated surface energies exceed their liquids' measured surface tensions), and were 0.76 J/m² too high on average, most of all on nitrides, SiC and diamond, and their differences were worse than predicting none (1.04 against 0.54 J/m²). The dipole is unchecked. Where two metals' barriers were calculated to differ by 0.65 eV or more, the measured difference was typically a third of that, so a ranking of metals is the calculation's, and may not hold in real contacts. The 25 electron barriers that were calculated at 0.6 eV or less, with 1.5 eV or more for holes, were 0.5 eV too low on average. About a fifth of the library was added after this comparison: most of its magnets, ordered alloys and semimetals, every crystal of over 24 atoms, and those with Pr, Nd or a noble gas. Eleven electron barriers with those metals, seven of them Cr's, were then 0.77 eV off, or 0.43 without Cr on BN, which was 2.2 eV too low. Three more were stopped unfinished.", "properties": {"electron barrier": {"bar": "missed, with an error in a change of substrate of 0.63 eV, against a bar of 0.40 and 1.31 for predicting no change", "least_change_taken_as_resolved": "0.65 eV"}, "hole barrier": {"bar": "missed, with an error in a change of substrate of 0.80 eV, against a bar of 0.40 and 1.71 for predicting no change", "least_change_taken_as_resolved": "0.8 eV"}}, "failed": {"a barrier's change between two metals on one substrate": "an error of 0.44 eV, against a bar of 0.40 and 0.38 for predicting no change", "work of separation": "an error in a change of 1.04 J/m², against a bar of 0.45 and 0.54 for predicting no change"}}, "known_limit": "Against measurements of liquid metals on crystals with a gap, this method's works of separation did worse than predicting no change. They are those of ideal, clean faces, and can be many times the measured ones, above all on diamond, SiC and nitrides.", "warnings": ["Nothing tests whether the two crystals would react, or whether this interface could be grown. Other faces, endings or oxygen contents can give very different values."], "caution": "Some of these results are doubtful; see the notes after them.", "substrate": {"formula": "Ag2BaS2", "space_group": "P-3m1", "lattice_lengths_A": [4.353, 4.353, 7.203], "face": "(10-11)", "cells_in_the_ending": 1, "outer_planes_before_relaxing": "Ag, BaS at 0.8 Å, S at 1.2 Å, Ag at 1.9 Å", "hse06_gap_eV": 1.99, "r2scan_rvv10_gap_without_spin_orbit_coupling_eV": 1.36, "spin_orbit_coupling_included": true, "bare_ionisation_energy_eV": 4.83, "bare_electron_affinity_eV": 2.84}, "film": {"formula": "Tc", "space_group": "P6_3/mmc", "lattice_lengths_A": [2.733, 2.733, 4.377], "face": "(10-10)", "cells_in_the_ending": 1, "outer_planes_before_relaxing": "Tc, Tc at 0.8 Å, Tc at 2.4 Å", "note": "The lattice lengths are the unstrained crystal's, and the bare levels the strained film's.", "bare_work_function_eV": 4.62}, "fit": "6 cells of Tc(10-10) on 2 of Ag₂BaS₂(10-11), with [0001] along [1-210], in 70.8 Å² and 130 atoms; the film is strained by −0.5% and −0.9% in the plane and +1.0% along its normal", "values": {"electron_barrier_eV": -0.14, "hole_barrier_eV": 2.13, "work_of_separation_J_per_m2": 1.79, "shortest_distance_across_A": 2.43, "interface_dipole_eV": 1.92}, "standard_errors": {"electron_barrier_eV": 0.2, "hole_barrier_eV": 0.2, "interface_dipole_eV": 0.2}, "definitions": {"electron_barrier_eV": "The substrate's conduction edge less the Fermi level.", "hole_barrier_eV": "The Fermi level less the substrate's valence edge.", "work_of_separation_J_per_m2": "The energy to part the interface into two relaxed slabs, with the film still strained.", "shortest_distance_across_A": "The shortest distance between an atom of the substrate and one of the film.", "interface_dipole_eV": "How far joining raises the film's levels against the substrate's, from where a common vacuum level puts them.", "standard_errors": "Rough allowances for tied endings, a field in a slab, charge in r²SCAN's bands or a semimetal's gap on the k-mesh. They aren't statistical, and leave out the method's own error."}, "search": ["the learned potential PET-MAD, with D3's dispersion, relaxed 32 placings, and has a work of separation of 1.97 J/m² for this one", "Ag₂BaS₂ ends, before relaxing and in one cell of its face, in Ag, BaS at 0.8 Å, S at 1.2 Å, Ag at 1.9 Å", "Tc ends, before relaxing and in one cell of its face, in Tc, Tc at 0.8 Å, Tc at 2.4 Å"], "other_endings": [], "bonding": "shortest distance across 2.43 Å (Tc–S, the film's atom first); contacts within 1.17 times their covalent radii and 0.7 Å of both atoms' shortest: Tc–S 8.5 per nm² at 2.43–2.65 Å, Tc–Ag 14.1 per nm² at 2.65–3.21 Å, Tc–Ba 5.7 per nm² at 3.45–4.06 Å", "structure": {"cell_A": [[4.353, 0.0, 0.0], [0.0, 16.259, 0.0], [0.0, 0.0, 48.0]], "symbols": "Ag S Ba S Ag Ag S Ba S Ag Ag S Ba S Ag Ag S Ba S Ag Ag S Ba S Ag Ag S Ba S Ag Ag S Ba S Ag Ag S Ba S Ag Ag S Ba S Ag Ag S Ba S Ag Ag S Ba S Ag Ag S Ba S Ag Ag S Ba S Ag Ag S Ba S Ag Tc Tc Tc Tc Tc Tc Tc Tc Tc Tc Tc Tc Tc Tc Tc Tc Tc Tc Tc Tc Tc Tc Tc Tc Tc Tc Tc Tc Tc Tc Tc Tc Tc Tc Tc Tc Tc Tc Tc Tc Tc Tc Tc Tc Tc Tc Tc Tc Tc Tc Tc Tc Tc Tc Tc Tc Tc Tc Tc Tc", "substrate_atoms": 70, "positions_from_the_learned_potential_A": [[4.35, 2.37, 7.56], [2.18, 3.65, 7.37], [4.35, 5.8, 7.64], [2.17, 7.98, 8.0], [2.18, 1.09, 8.89], [2.18, 3.97, 9.98], [4.35, 5.31, 10.76], [2.17, 7.5, 11.09], [2.18, 1.63, 11.39], [0.0, 2.96, 12.06], [4.35, 5.7, 13.46], [2.18, 7.05, 14.17], [2.18, 1.14, 14.43], [4.35, 3.35, 14.68], [2.18, 4.71, 15.4], [2.18, 7.45, 16.8], [2.18, 0.67, 17.51], [0.0, 2.89, 17.77], [2.18, 5.1, 18.02], [0.0, 6.45, 18.74], [2.18, 1.07, 20.14], [0.0, 2.42, 20.85], [2.18, 4.63, 21.11], [4.35, 6.85, 21.36], [0.0, 0.07, 22.08], [4.35, 2.81, 23.48], [2.23, 4.15, 24.21], [0.08, 6.33, 24.6], [4.27, 0.38, 24.74], [2.1, 1.61, 24.89], [1.77, 3.84, 26.63], [1.02, 6.25, 27.72], [3.16, 0.34, 27.88], [0.82, 2.51, 28.43], [3.31, 4.95, 28.67], [2.18, 10.5, 7.56], [4.35, 11.78, 7.37], [2.18, 13.93, 7.64], [4.35, 16.11, 8.0], [4.35, 9.22, 8.89], [4.35, 12.1, 9.98], [2.18, 13.44, 10.76], [4.35, 15.63, 11.09], [4.35, 9.76, 11.39], [2.18, 11.09, 12.06], [2.18, 13.83, 13.46], [0.0, 15.18, 14.17], [0.0, 9.27, 14.43], [2.18, 11.48, 14.68], [0.0, 12.84, 15.4], [4.35, 15.58, 16.8], [0.0, 8.8, 17.51], [2.18, 11.02, 17.77], [4.35, 13.23, 18.02], [2.18, 14.58, 18.74], [4.35, 9.2, 20.14], [2.18, 10.55, 20.85], [-0.0, 12.76, 21.11], [2.18, 14.98, 21.36], [2.18, 8.2, 22.08], [2.18, 10.94, 23.48], [4.31, 12.27, 24.19], [2.1, 14.44, 24.6], [2.27, 8.53, 24.72], [0.1, 9.75, 24.96], [0.29, 12.03, 26.64], [0.99, 14.39, 27.72], [3.19, 8.46, 27.88], [1.17, 10.62, 28.43], [3.05, 13.08, 28.67], [3.17, 2.53, 40.63], [0.99, 1.18, 39.92], [3.18, 1.18, 38.38], [0.99, 16.08, 37.56], [3.17, 2.54, 35.96], [1.0, 1.19, 35.15], [3.18, 1.2, 33.54], [1.0, 16.08, 32.76], [3.19, 2.53, 31.22], [1.03, 1.18, 30.45], [3.17, 5.24, 40.63], [0.99, 3.89, 39.92], [3.18, 3.89, 38.38], [0.99, 2.53, 37.56], [3.17, 5.25, 35.96], [1.0, 3.89, 35.16], [3.18, 3.9, 33.56], [1.02, 2.57, 32.68], [3.18, 5.24, 31.31], [1.06, 3.88, 30.38], [3.17, 7.95, 40.63], [0.99, 6.6, 39.92], [3.18, 6.6, 38.38], [0.99, 5.24, 37.56], [3.17, 7.96, 35.96], [1.0, 6.6, 35.17], [3.18, 6.62, 33.58], [1.01, 5.29, 32.74], [3.17, 7.94, 31.23], [1.0, 6.6, 30.3], [3.17, 10.66, 40.63], [0.99, 9.31, 39.92], [3.18, 9.31, 38.38], [0.99, 7.95, 37.56], [3.17, 10.67, 35.96], [0.99, 9.32, 35.16], [3.17, 9.33, 33.54], [0.99, 7.95, 32.76], [3.15, 10.66, 31.22], [0.96, 9.3, 30.46], [3.17, 13.37, 40.63], [0.99, 12.02, 39.92], [3.18, 12.02, 38.38], [0.99, 10.66, 37.56], [3.17, 13.38, 35.96], [0.99, 12.02, 35.16], [3.16, 12.03, 33.56], [0.97, 10.7, 32.68], [3.16, 13.37, 31.31], [0.94, 12.01, 30.38], [3.17, 16.08, 40.63], [0.99, 14.73, 39.92], [3.18, 14.73, 38.38], [0.99, 13.37, 37.56], [3.17, 16.09, 35.96], [0.99, 14.73, 35.17], [3.17, 14.75, 33.58], [0.98, 13.41, 32.74], [3.18, 16.07, 31.23], [0.99, 14.73, 30.3]], "relaxed_positions_A": [[4.35, 2.37, 7.56], [2.18, 3.65, 7.37], [4.35, 5.8, 7.64], [2.17, 7.98, 8.0], [2.18, 1.09, 8.89], [2.18, 3.97, 9.98], [4.35, 5.31, 10.76], [2.17, 7.5, 11.09], [2.18, 1.63, 11.39], [0.0, 2.96, 12.06], [4.35, 5.7, 13.46], [2.18, 7.05, 14.17], [2.18, 1.14, 14.43], [4.35, 3.35, 14.68], [2.18, 4.71, 15.4], [2.18, 7.45, 16.8], [2.18, 0.67, 17.51], [0.0, 2.89, 17.77], [2.18, 5.1, 18.02], [0.0, 6.45, 18.74], [2.18, 1.07, 20.14], [0.0, 2.42, 20.85], [2.18, 4.63, 21.11], [4.35, 6.85, 21.36], [0.0, 0.07, 22.08], [4.35, 2.81, 23.48], [2.22, 4.16, 24.17], [0.07, 6.32, 24.65], [4.29, 0.38, 24.72], [2.12, 1.62, 24.82], [1.76, 3.82, 26.6], [0.99, 6.22, 27.72], [3.2, 0.37, 27.86], [0.92, 2.49, 28.44], [3.26, 5.0, 28.69], [2.18, 10.5, 7.56], [4.35, 11.78, 7.37], [2.18, 13.93, 7.64], [4.35, 16.11, 8.0], [4.35, 9.22, 8.89], [4.35, 12.1, 9.98], [2.18, 13.44, 10.76], [4.35, 15.63, 11.09], [4.35, 9.76, 11.39], [2.18, 11.09, 12.06], [2.18, 13.83, 13.46], [0.0, 15.18, 14.17], [0.0, 9.27, 14.43], [2.18, 11.48, 14.68], [0.0, 12.84, 15.4], [4.35, 15.58, 16.8], [0.0, 8.8, 17.51], [2.18, 11.02, 17.77], [4.35, 13.23, 18.02], [2.18, 14.58, 18.74], [4.35, 9.2, 20.14], [2.18, 10.55, 20.85], [0.0, 12.76, 21.11], [2.18, 14.98, 21.36], [2.18, 8.2, 22.08], [2.18, 10.94, 23.48], [4.31, 12.29, 24.16], [2.1, 14.43, 24.67], [2.24, 8.52, 24.71], [0.07, 9.76, 24.87], [0.32, 12.0, 26.61], [1.01, 14.36, 27.72], [3.15, 8.49, 27.86], [1.07, 10.61, 28.45], [3.09, 13.12, 28.69], [3.18, 2.52, 40.64], [1.0, 1.17, 39.93], [3.18, 1.17, 38.39], [1.0, 16.07, 37.57], [3.18, 2.52, 35.97], [1.0, 1.17, 35.17], [3.18, 1.17, 33.58], [1.0, 16.08, 32.81], [3.18, 2.5, 31.31], [1.01, 1.18, 30.49], [3.18, 5.23, 40.64], [1.0, 3.88, 39.93], [3.18, 3.88, 38.39], [1.0, 2.52, 37.57], [3.18, 5.23, 35.97], [1.0, 3.89, 35.16], [3.18, 3.88, 33.61], [1.01, 2.55, 32.74], [3.18, 5.21, 31.34], [1.03, 3.87, 30.44], [3.18, 7.94, 40.64], [1.0, 6.59, 39.93], [3.18, 6.59, 38.39], [1.0, 5.23, 37.57], [3.18, 7.94, 35.97], [1.0, 6.59, 35.19], [3.17, 6.61, 33.59], [1.01, 5.27, 32.79], [3.17, 7.94, 31.27], [1.01, 6.58, 30.34], [3.18, 10.65, 40.64], [1.0, 9.3, 39.93], [3.18, 9.3, 38.39], [1.0, 7.94, 37.57], [3.18, 10.65, 35.97], [1.0, 9.3, 35.17], [3.17, 9.3, 33.58], [1.0, 7.95, 32.81], [3.17, 10.63, 31.31], [0.99, 9.31, 30.49], [3.18, 13.36, 40.64], [1.0, 12.01, 39.93], [3.18, 12.01, 38.39], [1.0, 10.65, 37.57], [3.18, 13.36, 35.97], [1.0, 12.02, 35.16], [3.18, 12.01, 33.61], [0.99, 10.68, 32.74], [3.18, 13.34, 31.33], [0.97, 11.99, 30.44], [3.18, 16.07, 40.64], [1.0, 14.72, 39.93], [3.18, 14.72, 38.39], [1.0, 13.36, 37.57], [3.18, 16.07, 35.97], [1.0, 14.72, 35.19], [3.18, 14.74, 33.59], [0.99, 13.4, 32.78], [3.18, 16.07, 31.27], [0.99, 14.71, 30.34]], "largest_force_eV_per_A": 0.034}, "notes_on_the_results": {"warnings": ["The Fermi level has reached r²SCAN's own conduction band, whose carriers hold it back, so the barriers are less sure. The edges are read just behind the relaxed atoms.", "A negative barrier's size isn't reliable, since the edges were corrected after the charge had settled, and the k-mesh misses the band's extremum. It means that there is little or no barrier, and that the other is about the gap.", "The joined cell has rearranged, moving an atom of Ag in Ag₂BaS₂ by 1.8 Å, and another search could end elsewhere."]}, "run_times": ["structure search with the learned potential PET-MAD and D3 (130 atoms): 263 s on 16 vCPUs (AMD EPYC).", "r²SCAN+rVV10 potentials and edges of a bulk crystal in our DFT code (5 atoms): 6 s on 16 vCPUs (AMD EPYC).", "HSE06 band edges of a bulk crystal in our DFT code (5 atoms): 7 s on 16 vCPUs (AMD EPYC).", "r²SCAN+rVV10 relaxation of a slab in our DFT code, 3 runs (60 to 130 atoms): 60 to 1,093 s each on 16 vCPUs (AMD EPYC, Intel Xeon).", "r²SCAN+rVV10 single point of a slab in our DFT code, 3 runs (60 to 130 atoms): 57 to 240 s each on 16 vCPUs (AMD EPYC, Intel Xeon)."]}